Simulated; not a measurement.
{"material": "Fm-3m YN(100) on Fdd2 Ag₂O₃(010)", "family": "junctions of semiconductors and insulators", "design": {"substrate": "Ag2O3", "film": "YN", "fit": 1}, "method": "One abrupt interface between two stoichiometric slabs in vacuum, at 0 K, with the film strained to the substrate. Indices are on the axes of each space group's standard setting. Each crystal was relaxed beforehand in r²SCAN+rVV10 in VASP. The learned potential PET-MAD ranked its faces and endings, and with D3 chose the arrangement, and but for magnetic metals and some other magnets set the film's thinning and inner displacements and each slab's far face, which DFT holds as they are. r²SCAN+rVV10 in our DFT code (PAW, 480 eV, dipole correction) relaxed up to 6 Å on each side of the interface, and the same atoms of each slab alone, for up to three pairs of endings. The values are those of the pair with the highest work of separation less the cost of its two cuts, which is the potential's less what the bare slabs gain in DFT. Band edges are those of the unstrained bulk crystals in HSE06, plus any spin–orbit shift from r²SCAN in VASP, lined up by the atoms' potentials in each slab's middle, and followed to the interface along any field there.", "check_against_measurements": {"summary": "The valence offsets were compared with published measurements on 103 pairs, whatever face was measured, and the conduction offsets on 40, many of them derived from measured gaps. They were 0.91 and 0.93 eV off (root mean square). Half of the valence offsets were within 0.38 eV, but 19 missed by over 1 eV, and the worst by 3.9 eV. Sorted afterwards, those with a face that is said to be made neutral by a partly filled plane, or with a warning of a field, did no better than predicting no change, and those with a gap of over 6 eV were about 1.2 eV off. The work and the dipole are unchecked. About a fifth of the library was added after this comparison: most of its magnets, ordered alloys and semimetals, every crystal of over 24 atoms, and those with Pr, Nd or a noble gas.", "properties": {"valence offset": {"bar": "missed, with a mean error in a change of 0.92 eV, against a bar of 0.35 and 1.76 for predicting no change", "least_change_taken_as_resolved": "0.95 eV"}, "conduction offset": {"bar": "missed, with a mean error in a change of 0.70 eV, against a bar of 0.35 and 1.42 for predicting no change", "least_change_taken_as_resolved": "0.95 eV"}}}, "known_limit": "Our DFT code often warns that a k-mesh, which is shifted off Γ, lacks the crystal's symmetry. For 107 bulk crystals with that warning, the HSE06 gaps were within 0.1 eV of VASP's. Its effect on the slabs is untested.", "warnings": ["Nothing tests how far the two crystals would react in time, or whether this interface could be grown. Other faces, endings or oxygen contents can give very different values."], "caution": "Some of these results are doubtful; see the notes after them.", "substrate": {"formula": "Ag2O3", "space_group": "Fdd2", "lattice_lengths_A": [10.478, 12.9, 3.621], "face": "(010)", "cells_in_the_ending": 1, "outer_planes_before_relaxing": "O, Ag at 0.5 Å, O at 1.1 Å, Ag at 1.7 Å", "on_the_relaxed_bare_face": "each element's outermost atom lies at a depth of 0.0 Å for O and 0.5 Å for Ag", "hse06_gap_eV": 1.7, "r2scan_rvv10_gap_without_spin_orbit_coupling_eV": 0.71, "spin_orbit_coupling_included": true, "bare_ionisation_energy_eV": 7.63, "bare_electron_affinity_eV": 5.93}, "film": {"formula": "YN", "space_group": "Fm-3m", "lattice_lengths_A": [4.887, 4.887, 4.887], "face": "(100)", "cells_in_the_ending": 1, "outer_planes_before_relaxing": "YN, YN at 2.4 Å", "on_the_relaxed_bare_face": "each element's outermost atom lies at a depth of 0.0 Å for Y and 0.0 Å for N", "note": "The lattice lengths are the unstrained crystal's, and the bare levels the strained film's.", "hse06_gap_eV": 1.06, "r2scan_rvv10_gap_without_spin_orbit_coupling_eV": 0.55, "spin_orbit_coupling_included": true, "bare_ionisation_energy_eV": 4.36, "bare_electron_affinity_eV": 3.3}, "fit": "3 cells of YN(100) on 2 of Ag₂O₃(010), with [011] along [001], in 37.9 Å² and 130 atoms; the film is strained by +4.8% and +1.1% in the plane and −1.1% along its normal", "values": {"valence_offset_eV": 0.88, "conduction_offset_eV": 0.24, "work_of_separation_J_per_m2": 3.49, "shortest_distance_across_A": 1.44, "interface_dipole_eV": -2.39, "alignment": "staggered (type II), with the lower conduction edge in Ag₂O₃ and the higher valence edge in YN"}, "standard_errors": {}, "definitions": {"valence_offset_eV": "The film's valence edge less the substrate's.", "conduction_offset_eV": "The film's conduction edge less the substrate's.", "work_of_separation_J_per_m2": "The energy to part the interface into two relaxed slabs, with the film still strained.", "shortest_distance_across_A": "The shortest distance between an atom of the substrate and one of the film.", "interface_dipole_eV": "How far joining raises the film's levels against the substrate's, from where a common vacuum level puts them."}, "search": ["the learned potential PET-MAD, with D3's dispersion, relaxed 32 placings, and has a work of separation of 3.96 J/m² for this one", "Ag₂O₃ ends, before relaxing and in one cell of its face, in O, Ag at 0.5 Å, O at 1.1 Å, Ag at 1.7 Å", "YN ends, before relaxing and in one cell of its face, in YN, YN at 2.4 Å"], "other_endings": [], "bonding": "shortest distance across 1.44 Å (N–O, the film's atom first); contacts within 1.17 times their covalent radii and 0.7 Å of both atoms' shortest: N–O 2.6 per nm² at 1.44 Å, Y–O 7.9 per nm² at 2.12–2.29 Å, N–Ag 2.6 per nm² at 2.19 Å", "structure": {"cell_A": [[3.621, 0.0, 0.0], [0.0, 10.478, 0.0], [0.0, 0.0, 60.48]], "symbols": "O Ag O Ag O O Ag O Ag O O Ag O Ag O O Ag O Ag O O Ag O Ag O O Ag O Ag O O Ag O Ag O O Ag O Ag O O Ag O Ag O O Ag O Ag O O Ag O Ag O O Ag O Ag O O Ag O Ag O O Ag O Ag O Y N Y N Y N Y N Y N Y N Y N Y N Y N Y N Y N Y N Y N Y N Y N Y N Y N Y N Y N Y N Y N Y N Y N Y N Y N Y N Y N Y N Y N Y N", "substrate_atoms": 70, "positions_from_the_learned_potential_A": [[2.61, 2.63, 7.72], [1.23, 3.94, 8.19], [1.6, 0.02, 8.47], [2.8, 1.44, 9.28], [0.57, 2.78, 9.87], [3.2, 0.18, 10.88], [3.62, 3.99, 11.36], [2.36, 2.62, 11.99], [3.6, 1.22, 12.57], [3.21, 5.06, 13.03], [0.49, 2.44, 14.13], [2.72, 3.86, 14.59], [3.28, 0.0, 15.19], [0.91, 1.38, 15.8], [2.3, 2.8, 16.26], [1.4, 0.18, 17.36], [1.81, 4.0, 17.82], [0.56, 2.62, 18.42], [1.81, 1.24, 19.02], [1.4, 5.06, 19.48], [2.3, 2.44, 20.58], [0.91, 3.86, 21.04], [1.47, 0.0, 21.64], [2.72, 1.38, 22.25], [0.49, 2.8, 22.71], [3.21, 0.18, 23.81], [0.01, 3.98, 24.29], [2.35, 2.62, 24.91], [0.01, 1.23, 25.45], [3.28, 4.97, 26.04], [0.4, 2.16, 27.12], [2.75, 3.68, 27.61], [3.19, 9.9, 28.68], [0.79, 1.03, 28.88], [2.12, 2.5, 29.07], [0.8, 7.87, 7.72], [3.04, 9.18, 8.19], [3.41, 5.26, 8.47], [0.99, 6.67, 9.28], [2.38, 8.02, 9.87], [1.39, 5.41, 10.88], [1.81, 9.23, 11.36], [0.55, 7.86, 11.99], [1.79, 6.46, 12.57], [1.4, 10.3, 13.03], [2.3, 7.68, 14.13], [0.91, 9.09, 14.59], [1.47, 5.24, 15.19], [2.72, 6.62, 15.8], [0.49, 8.04, 16.26], [3.21, 5.42, 17.36], [0.0, 9.24, 17.82], [2.37, 7.86, 18.42], [0.0, 6.47, 19.02], [3.21, 10.3, 19.48], [0.49, 7.68, 20.58], [2.72, 9.09, 21.04], [3.28, 5.24, 21.64], [0.91, 6.62, 22.25], [2.3, 8.04, 22.71], [1.4, 5.42, 23.81], [1.8, 9.27, 24.27], [0.55, 7.91, 25.13], [1.91, 6.42, 25.52], [1.37, 10.28, 26.01], [2.38, 7.4, 27.27], [0.01, 8.94, 26.89], [2.28, 5.27, 28.84], [0.54, 6.33, 28.15], [1.43, 7.76, 29.96], [0.79, 7.79, 52.76], [2.59, 6.04, 52.73], [2.6, 9.54, 50.42], [0.78, 7.79, 50.44], [0.79, 7.79, 48.0], [2.6, 9.54, 48.0], [2.6, 6.05, 45.58], [0.79, 7.79, 45.58], [0.79, 7.79, 43.17], [2.6, 6.05, 43.17], [2.6, 9.54, 40.75], [0.79, 7.79, 40.75], [0.79, 7.79, 38.33], [2.6, 9.54, 38.33], [2.6, 9.54, 35.92], [0.79, 7.79, 35.92], [0.76, 7.8, 33.47], [2.58, 6.06, 33.57], [2.6, 9.54, 30.81], [0.77, 7.79, 31.24], [0.79, 4.3, 52.76], [2.59, 2.55, 52.73], [2.6, 6.05, 50.42], [0.78, 4.3, 50.44], [0.79, 4.3, 48.0], [2.6, 6.05, 48.0], [2.6, 2.55, 45.58], [0.79, 4.3, 45.58], [0.79, 4.3, 43.17], [2.6, 2.55, 43.17], [2.6, 6.05, 40.75], [0.79, 4.3, 40.75], [0.79, 4.3, 38.33], [2.6, 6.05, 38.33], [2.6, 6.05, 35.92], [0.79, 4.3, 35.92], [0.79, 4.33, 33.53], [2.59, 2.52, 33.54], [2.48, 5.94, 30.96], [0.72, 4.33, 31.31], [0.79, 0.81, 52.76], [2.59, 9.54, 52.73], [2.6, 2.56, 50.42], [0.78, 0.81, 50.44], [0.79, 0.81, 48.0], [2.6, 2.55, 48.0], [2.6, 9.54, 45.58], [0.79, 0.81, 45.58], [0.79, 0.81, 43.17], [2.6, 9.54, 43.17], [2.6, 2.55, 40.75], [0.79, 0.81, 40.75], [0.79, 0.81, 38.33], [2.6, 2.55, 38.33], [2.6, 2.55, 35.92], [0.79, 0.81, 35.92], [0.82, 0.77, 33.43], [2.61, 9.56, 33.52], [2.68, 2.66, 31.1], [0.84, 0.76, 31.08]], "relaxed_positions_A": [[2.61, 2.63, 7.72], [1.23, 3.94, 8.19], [1.6, 0.02, 8.47], [2.8, 1.44, 9.28], [0.57, 2.78, 9.87], [3.2, 0.18, 10.88], [3.62, 3.99, 11.36], [2.36, 2.62, 11.99], [3.6, 1.22, 12.57], [3.21, 5.06, 13.03], [0.49, 2.44, 14.13], [2.72, 3.86, 14.59], [3.28, 0.0, 15.19], [0.91, 1.38, 15.8], [2.3, 2.8, 16.26], [1.4, 0.18, 17.36], [1.81, 4.0, 17.82], [0.56, 2.62, 18.42], [1.81, 1.24, 19.02], [1.4, 5.06, 19.48], [2.3, 2.44, 20.58], [0.91, 3.86, 21.04], [1.47, 0.0, 21.64], [2.72, 1.38, 22.25], [0.49, 2.8, 22.71], [3.21, 0.18, 23.81], [0.04, 3.98, 24.29], [2.39, 2.62, 24.93], [0.03, 1.22, 25.44], [3.28, 4.95, 26.04], [0.46, 2.15, 27.09], [2.74, 3.65, 27.56], [3.15, 9.95, 28.67], [0.79, 1.03, 28.86], [2.2, 2.43, 29.04], [0.8, 7.87, 7.72], [3.04, 9.18, 8.19], [3.41, 5.26, 8.47], [0.99, 6.67, 9.28], [2.38, 8.02, 9.87], [1.39, 5.41, 10.88], [1.81, 9.23, 11.36], [0.55, 7.86, 11.99], [1.79, 6.46, 12.57], [1.4, 10.3, 13.03], [2.3, 7.68, 14.13], [0.91, 9.09, 14.59], [1.47, 5.24, 15.19], [2.72, 6.62, 15.8], [0.49, 8.04, 16.26], [3.21, 5.42, 17.36], [0.0, 9.24, 17.82], [2.37, 7.86, 18.42], [0.0, 6.47, 19.02], [3.21, 10.3, 19.48], [0.49, 7.68, 20.58], [2.72, 9.09, 21.04], [3.28, 5.24, 21.64], [0.91, 6.62, 22.25], [2.3, 8.04, 22.71], [1.4, 5.42, 23.81], [1.8, 9.26, 24.28], [0.58, 7.89, 25.15], [1.92, 6.4, 25.53], [1.34, 10.27, 26.0], [2.42, 7.31, 27.3], [0.01, 8.92, 26.92], [2.31, 5.25, 28.84], [0.55, 6.28, 28.18], [1.43, 7.78, 29.96], [0.77, 7.81, 52.73], [2.57, 6.06, 52.7], [2.59, 9.56, 50.39], [0.76, 7.81, 50.4], [0.77, 7.81, 47.97], [2.58, 9.56, 47.97], [2.58, 6.07, 45.55], [0.77, 7.81, 45.55], [0.77, 7.81, 43.13], [2.58, 6.07, 43.13], [2.58, 9.56, 40.72], [0.77, 7.81, 40.72], [0.77, 7.81, 38.3], [2.58, 9.56, 38.3], [2.58, 9.56, 35.89], [0.77, 7.81, 35.89], [0.74, 7.82, 33.48], [2.57, 6.07, 33.52], [2.6, 9.55, 30.82], [0.78, 7.79, 31.25], [0.77, 4.32, 52.73], [2.57, 2.57, 52.7], [2.59, 6.07, 50.39], [0.76, 4.32, 50.4], [0.77, 4.32, 47.97], [2.58, 6.07, 47.97], [2.58, 2.57, 45.55], [0.77, 4.32, 45.55], [0.77, 4.32, 43.13], [2.58, 2.57, 43.13], [2.58, 6.07, 40.72], [0.77, 4.32, 40.72], [0.77, 4.32, 38.3], [2.58, 6.07, 38.3], [2.58, 6.07, 35.89], [0.77, 4.32, 35.89], [0.76, 4.34, 33.52], [2.58, 2.55, 33.51], [2.48, 5.99, 31.0], [0.72, 4.35, 31.29], [0.77, 0.83, 52.73], [2.57, 9.56, 52.7], [2.59, 2.58, 50.39], [0.76, 0.83, 50.4], [0.77, 0.83, 47.97], [2.58, 2.57, 47.97], [2.58, 9.56, 45.55], [0.77, 0.83, 45.55], [0.77, 0.83, 43.13], [2.58, 9.56, 43.13], [2.58, 2.57, 40.72], [0.77, 0.83, 40.72], [0.77, 0.83, 38.3], [2.58, 2.57, 38.3], [2.58, 2.57, 35.89], [0.77, 0.83, 35.89], [0.8, 0.8, 33.43], [2.6, 9.58, 33.48], [2.62, 2.71, 31.09], [0.84, 0.76, 31.04]], "largest_force_eV_per_A": 0.031}, "notes_on_the_results": {"warnings": ["The slab of Ag₂O₃ carries a field, by which its levels are put 0.23 eV lower at the interface than in its middle. The values are less sure for that.", "The joined cell has rearranged, moving an atom of Ag in Ag₂O₃ by 1.6 Å, and another search could end elsewhere.", "The crystals have begun to react or mix, and the values include that. These atoms have lost at least half of their shortest bonds to their own crystal, and are bonded to the other: 1 O of Ag₂O₃ (from Ag to N)."]}, "run_times": ["structure search with the learned potential PET-MAD and D3 (130 atoms): 196 s on 16 vCPUs (AMD EPYC).", "r²SCAN+rVV10 potentials and edges of a bulk crystal in our DFT code, 2 runs (2 to 10 atoms): 4 to 10 s each on 16 vCPUs (AMD EPYC, Intel Xeon).", "HSE06 band edges of a bulk crystal in our DFT code, 2 runs (2 to 10 atoms): 5 to 29 s each on 16 vCPUs (AMD EPYC, Intel Xeon).", "r²SCAN+rVV10 relaxation of a slab in our DFT code, 3 runs (60 to 130 atoms): 84 to 1,016 s each on 16 vCPUs (Intel Xeon).", "r²SCAN+rVV10 single point of a slab in our DFT code, 3 runs (60 to 130 atoms): 37 to 178 s each on 16 vCPUs (Intel Xeon)."]}